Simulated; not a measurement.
{"material": "I4/mmm Pt₂Si(112) on P6₃mc ZnO(11-20)", "family": "metals on semiconductors and insulators", "design": {"substrate": "ZnO", "film": "Pt2Si", "fit": 1}, "method": "One abrupt interface between two stoichiometric slabs in vacuum, at 0 K, with the film strained to the substrate. Indices are on the axes of each space group's standard setting. Each crystal was relaxed beforehand in r²SCAN+rVV10 in VASP. The learned potential PET-MAD ranked its faces and endings, and with D3 chose the arrangement, and but for magnetic metals and some other magnets set the film's thinning and inner displacements and each slab's far face, which DFT holds as they are. r²SCAN+rVV10 in our DFT code (PAW, 480 eV, dipole correction) relaxed up to 6 Å on each side of the interface, and the same atoms of each slab alone, for up to three pairs of endings. The values are those of the pair with the highest work of separation less the cost of its two cuts, which is the potential's less what the bare slabs gain in DFT. Band edges are those of the unstrained bulk crystals in HSE06, plus any spin–orbit shift from r²SCAN in VASP, lined up by the atoms' potentials in each slab's middle, and followed to the interface along any field there.", "check_against_measurements": {"summary": "The barriers were compared with published measurements on 249 pairs, whatever face was measured and with a pair's two barriers related by its measured gap, and were 0.45 eV off for electrons and 0.53 for holes (root mean square), with the largest misses on wide gaps. Their differences between two substrates under one metal beat predicting none, though for electrons only narrowly without the gaps of over 5 eV, but those between two metals on one substrate didn't: they were 0.44 eV off against 0.38, though 70% of those measured at 0.2 eV or more had the right sign. The works were compared with those of 62 pairs, mostly from liquid drops on ceramics or glass and then raised by 28% (the median by which the solid metals' calculated surface energies exceed their liquids' measured surface tensions), and were 0.76 J/m² too high on average, most of all on nitrides, SiC and diamond, and their differences were worse than predicting none (1.04 against 0.54 J/m²). The dipole is unchecked. Where two metals' barriers were calculated to differ by 0.65 eV or more, the measured difference was typically a third of that, so a ranking of metals is the calculation's, and may not hold in real contacts. The 25 electron barriers that were calculated at 0.6 eV or less, with 1.5 eV or more for holes, were 0.5 eV too low on average. About a fifth of the library was added after this comparison: most of its magnets, ordered alloys and semimetals, every crystal of over 24 atoms, and those with Pr, Nd or a noble gas. Eleven electron barriers with those metals, seven of them Cr's, were then 0.77 eV off, or 0.43 without Cr on BN, which was 2.2 eV too low. Three more were stopped unfinished.", "properties": {"electron barrier": {"bar": "missed, with an error in a change of substrate of 0.63 eV, against a bar of 0.40 and 1.31 for predicting no change", "least_change_taken_as_resolved": "0.65 eV"}, "hole barrier": {"bar": "missed, with an error in a change of substrate of 0.80 eV, against a bar of 0.40 and 1.71 for predicting no change", "least_change_taken_as_resolved": "0.8 eV"}}, "failed": {"a barrier's change between two metals on one substrate": "an error of 0.44 eV, against a bar of 0.40 and 0.38 for predicting no change", "work of separation": "an error in a change of 1.04 J/m², against a bar of 0.45 and 0.54 for predicting no change"}}, "known_limit": "Against measurements of liquid metals on crystals with a gap, this method's works of separation did worse than predicting no change. They are those of ideal, clean faces, and can be many times the measured ones, above all on diamond, SiC and nitrides.", "warnings": ["Nothing tests how far the two crystals would react in time, or whether this interface could be grown. Other faces, endings or oxygen contents can give very different values."], "caution": "Some of these results are doubtful; see the notes after them.", "substrate": {"formula": "ZnO", "space_group": "P6_3mc", "lattice_lengths_A": [3.232, 3.232, 5.202], "face": "(11-20)", "cells_in_the_ending": 1, "outer_planes_before_relaxing": "Zn₂O₂, Zn₂O₂ at 1.6 Å", "on_the_relaxed_bare_face": "each element's outermost atom lies at a depth of 0.0 Å for O and 0.2 Å for Zn", "hse06_gap_eV": 2.52, "r2scan_rvv10_gap_without_spin_orbit_coupling_eV": 1.19, "spin_orbit_coupling_included": true, "bare_ionisation_energy_eV": 7.19, "bare_electron_affinity_eV": 4.67}, "film": {"formula": "Pt2Si", "space_group": "I4/mmm", "lattice_lengths_A": [3.938, 3.938, 5.954], "face": "(112)", "cells_in_the_ending": 1, "outer_planes_before_relaxing": "Pt₂Si, Pt₂Si at 2.0 Å", "on_the_relaxed_bare_face": "each element's outermost atom lies at a depth of 0.0 Å for Si and 0.1 Å for Pt", "note": "The lattice lengths are the unstrained crystal's, and the bare levels the strained film's.", "bare_work_function_eV": 5.41}, "fit": "4 cells of Pt₂Si(112) on 3 of ZnO(11-20), with [1-10] along [1-100], in 87.4 Å² and 240 atoms; the film is strained by +0.5% and −4.3% in the plane and +2.3% along its normal", "values": {"electron_barrier_eV": 0.35, "hole_barrier_eV": 2.17, "work_of_separation_J_per_m2": 1.56, "shortest_distance_across_A": 1.69, "interface_dipole_eV": 0.4}, "standard_errors": {"electron_barrier_eV": 0.2, "hole_barrier_eV": 0.2, "interface_dipole_eV": 0.2}, "definitions": {"electron_barrier_eV": "The substrate's conduction edge less the Fermi level.", "hole_barrier_eV": "The Fermi level less the substrate's valence edge.", "work_of_separation_J_per_m2": "The energy to part the interface into two relaxed slabs, with the film still strained.", "shortest_distance_across_A": "The shortest distance between an atom of the substrate and one of the film.", "interface_dipole_eV": "How far joining raises the film's levels against the substrate's, from where a common vacuum level puts them.", "standard_errors": "Rough allowances for tied endings, a field in a slab, charge in r²SCAN's bands or a semimetal's gap on the k-mesh. They aren't statistical, and leave out the method's own error."}, "search": ["the learned potential PET-MAD, with D3's dispersion, relaxed 32 placings, and has a work of separation of 1.64 J/m² for this one", "ZnO ends, before relaxing and in one cell of its face, in Zn₂O₂, Zn₂O₂ at 1.6 Å", "Pt₂Si ends, before relaxing and in one cell of its face, in Pt₂Si, Pt₂Si at 2.0 Å"], "other_endings": [], "bonding": "shortest distance across 1.69 Å (Si–O, the film's atom first); contacts within 1.17 times their covalent radii and 0.7 Å of both atoms' shortest: Si–O 2.3 per nm² at 1.69–1.70 Å, Pt–O 2.3 per nm² at 2.17–2.28 Å, Pt–Zn 10.3 per nm² at 2.53–2.91 Å, Si–Zn 1.1 per nm² at 2.63 Å", "structure": {"cell_A": [[0.0, 5.598, 0.0], [-15.606, 0.0, 0.0], [0.0, 0.0, 48.0]], "symbols": "Zn Zn O O Zn Zn O O Zn Zn O O Zn Zn O O Zn Zn O O Zn Zn O O Zn Zn O O Zn Zn O O Zn Zn O O Zn Zn O O Zn Zn O O Zn Zn O O Zn Zn O O Zn Zn O O Zn Zn O O Zn Zn O O Zn Zn O O Zn Zn O O Zn Zn O O Zn Zn O O Zn Zn O O Zn Zn O O Zn Zn O O Zn Zn O O Zn Zn O O Zn Zn O O Zn Zn O O Zn Zn O O Zn Zn O O Zn Zn O O Zn Zn O O Zn Zn O O Zn Zn O O Zn Zn O O Zn Zn O O Zn Zn O O Zn Zn O O Zn Zn O O Zn Zn O O Zn Zn O O Zn Zn O O Zn Zn O O Pt Pt Si Pt Pt Si Pt Pt Si Pt Pt Si Pt Pt Si Pt Pt Si Pt Pt Si Pt Pt Si Pt Pt Si Pt Pt Si Pt Pt Si Pt Pt Si Pt Pt Si Pt Pt Si Pt Pt Si Pt Pt Si Pt Pt Si Pt Pt Si Pt Pt Si Pt Pt Si Pt Pt Si Pt Pt Si Pt Pt Si Pt Pt Si", "substrate_atoms": 168, "positions_from_the_learned_potential_A": [[-10.54, 0.71, 7.53], [-7.94, 4.9, 7.53], [-7.16, 0.98, 7.28], [-9.76, 4.63, 7.28], [-10.4, 3.69, 8.85], [-7.8, 1.91, 8.85], [-7.17, 3.76, 8.9], [-9.77, 1.84, 8.9], [-10.41, 0.92, 10.53], [-7.81, 4.68, 10.53], [-7.19, 0.95, 10.5], [-9.79, 4.65, 10.5], [-10.4, 3.73, 12.12], [-7.8, 1.87, 12.12], [-7.18, 3.73, 12.12], [-9.78, 1.87, 12.12], [-10.4, 0.93, 13.74], [-7.8, 4.66, 13.74], [-7.18, 0.93, 13.74], [-9.78, 4.66, 13.74], [-10.4, 3.73, 15.35], [-7.8, 1.87, 15.35], [-7.18, 3.73, 15.35], [-9.78, 1.87, 15.35], [-10.4, 0.93, 16.97], [-7.8, 4.66, 16.97], [-7.18, 0.93, 16.97], [-9.78, 4.66, 16.97], [-10.4, 3.73, 18.59], [-7.8, 1.87, 18.59], [-7.18, 3.73, 18.59], [-9.78, 1.87, 18.59], [-10.4, 0.93, 20.2], [-7.8, 4.66, 20.2], [-7.18, 0.93, 20.2], [-9.78, 4.66, 20.2], [-10.4, 3.73, 21.82], [-7.8, 1.87, 21.82], [-7.18, 3.73, 21.82], [-9.78, 1.87, 21.82], [-10.42, 0.95, 23.42], [-7.8, 4.69, 23.39], [-7.17, 0.95, 23.44], [-9.77, 4.69, 23.41], [-10.45, 3.74, 24.98], [-7.8, 1.91, 25.03], [-7.13, 3.75, 24.99], [-9.77, 1.9, 25.02], [-10.38, 0.95, 26.62], [-7.81, 4.79, 26.44], [-7.2, 1.01, 26.68], [-9.76, 4.71, 26.54], [-10.05, 3.71, 28.17], [-7.71, 1.68, 28.48], [-7.55, 3.83, 28.18], [-9.69, 1.79, 28.25], [-5.34, 0.71, 7.53], [-2.74, 4.9, 7.53], [-1.96, 0.98, 7.28], [-4.56, 4.63, 7.28], [-5.2, 3.69, 8.85], [-2.6, 1.91, 8.85], [-1.97, 3.76, 8.9], [-4.57, 1.84, 8.9], [-5.21, 0.92, 10.53], [-2.61, 4.68, 10.53], [-1.98, 0.95, 10.5], [-4.58, 4.65, 10.5], [-5.2, 3.73, 12.12], [-2.6, 1.87, 12.12], [-1.97, 3.73, 12.12], [-4.57, 1.87, 12.12], [-5.2, 0.93, 13.74], [-2.6, 4.66, 13.74], [-1.97, 0.93, 13.74], [-4.57, 4.66, 13.74], [-5.2, 3.73, 15.35], [-2.6, 1.87, 15.35], [-1.97, 3.73, 15.35], [-4.57, 1.87, 15.35], [-5.2, 0.93, 16.97], [-2.6, 4.66, 16.97], [-1.97, 0.93, 16.97], [-4.57, 4.66, 16.97], [-5.2, 3.73, 18.59], [-2.6, 1.87, 18.59], [-1.97, 3.73, 18.59], [-4.57, 1.87, 18.59], [-5.2, 0.93, 20.2], [-2.6, 4.66, 20.2], [-1.97, 0.93, 20.2], [-4.57, 4.66, 20.2], [-5.2, 3.73, 21.82], [-2.6, 1.87, 21.82], [-1.97, 3.73, 21.82], [-4.57, 1.87, 21.82], [-5.19, 0.91, 23.41], [-2.58, 4.64, 23.45], [-1.98, 0.91, 23.43], [-4.56, 4.65, 23.44], [-5.15, 3.68, 25.03], [-2.58, 1.81, 25.06], [-1.99, 3.69, 25.07], [-4.56, 1.82, 25.03], [-5.22, 0.88, 26.62], [-2.6, 4.57, 26.72], [-1.97, 0.82, 26.66], [-4.61, 4.61, 26.7], [-5.16, 3.63, 28.25], [-2.7, 1.7, 28.26], [-1.88, 3.51, 28.2], [-4.63, 1.82, 28.17], [-0.14, 0.71, 7.53], [-13.14, 4.9, 7.53], [-12.36, 0.98, 7.28], [-14.96, 4.63, 7.28], [-0.0, 3.69, 8.85], [-13.0, 1.91, 8.85], [-12.37, 3.76, 8.9], [-14.97, 1.84, 8.9], [-0.01, 0.92, 10.53], [-13.01, 4.68, 10.53], [-12.39, 0.95, 10.5], [-14.99, 4.65, 10.5], [-15.6, 3.73, 12.12], [-13.0, 1.87, 12.12], [-12.38, 3.73, 12.12], [-14.98, 1.87, 12.12], [-15.6, 0.93, 13.74], [-13.0, 4.66, 13.74], [-12.38, 0.93, 13.74], [-14.98, 4.66, 13.74], [-15.6, 3.73, 15.35], [-13.0, 1.87, 15.35], [-12.38, 3.73, 15.35], [-14.98, 1.87, 15.35], [-15.6, 0.93, 16.97], [-13.0, 4.66, 16.97], [-12.38, 0.93, 16.97], [-14.98, 4.66, 16.97], [-15.6, 3.73, 18.59], [-13.0, 1.87, 18.59], [-12.38, 3.73, 18.59], [-14.98, 1.87, 18.59], [-15.6, 0.93, 20.2], [-13.0, 4.66, 20.2], [-12.38, 0.93, 20.2], [-14.98, 4.66, 20.2], [-15.6, 3.73, 21.82], [-13.0, 1.87, 21.82], [-12.38, 3.73, 21.82], [-14.98, 1.87, 21.82], [-0.01, 0.93, 23.42], [-13.03, 4.7, 23.4], [-12.39, 0.96, 23.46], [-15.0, 4.65, 23.45], [-0.01, 3.71, 25.07], [-13.04, 1.94, 25.05], [-12.41, 3.81, 25.05], [-15.0, 1.84, 25.04], [-0.0, 0.89, 26.68], [-13.02, 4.86, 26.59], [-12.33, 1.09, 26.68], [-14.95, 4.63, 26.7], [-15.52, 3.58, 28.3], [-12.89, 2.05, 28.33], [-12.11, 4.07, 28.19], [-14.79, 1.83, 28.13], [-7.95, 0.77, 40.63], [-7.95, 3.54, 40.63], [-6.0, 2.16, 40.72], [-6.01, 3.55, 38.59], [-6.01, 0.77, 38.59], [-7.97, 4.96, 38.69], [-7.99, 0.74, 36.56], [-7.99, 3.57, 36.56], [-6.04, 2.16, 36.57], [-6.06, 3.52, 34.52], [-6.09, 0.74, 34.54], [-8.04, 4.95, 34.46], [-8.2, 0.68, 32.37], [-8.03, 3.51, 32.51], [-6.19, 2.02, 32.47], [-6.01, 3.53, 30.64], [-6.24, 0.71, 30.34], [-7.81, 4.61, 29.65], [-4.05, 0.77, 40.63], [-4.05, 3.54, 40.63], [-2.1, 2.16, 40.72], [-2.11, 3.55, 38.59], [-2.11, 0.77, 38.59], [-4.07, 4.96, 38.69], [-4.09, 0.74, 36.56], [-4.09, 3.57, 36.56], [-2.14, 2.16, 36.57], [-2.14, 3.55, 34.56], [-2.17, 0.78, 34.51], [-4.11, 4.95, 34.53], [-4.19, 0.74, 32.5], [-4.07, 3.54, 32.56], [-2.17, 2.16, 32.41], [-2.24, 3.5, 30.39], [-2.2, 0.68, 30.51], [-4.15, 4.98, 30.48], [-0.15, 0.77, 40.63], [-0.15, 3.54, 40.63], [-13.8, 2.16, 40.72], [-13.82, 3.55, 38.59], [-13.82, 0.77, 38.59], [-0.16, 4.96, 38.69], [-0.19, 0.74, 36.56], [-0.19, 3.57, 36.56], [-13.84, 2.16, 36.57], [-13.84, 3.55, 34.52], [-13.82, 0.78, 34.53], [-0.19, 4.97, 34.53], [-0.17, 0.79, 32.53], [-0.25, 3.59, 32.54], [-13.83, 2.19, 32.46], [-13.94, 3.65, 30.53], [-13.79, 0.8, 30.45], [-0.22, 5.05, 30.49], [-11.85, 0.77, 40.63], [-11.85, 3.54, 40.63], [-9.9, 2.16, 40.72], [-9.91, 3.55, 38.59], [-9.91, 0.77, 38.59], [-11.87, 4.96, 38.69], [-11.89, 0.74, 36.56], [-11.89, 3.57, 36.56], [-9.94, 2.16, 36.57], [-9.97, 3.53, 34.5], [-9.96, 0.79, 34.5], [-11.87, 4.97, 34.48], [-11.87, 0.8, 32.46], [-11.9, 3.63, 32.46], [-9.99, 2.24, 32.05], [-9.9, 4.34, 30.66], [-10.88, 1.33, 29.96], [-12.04, 4.8, 29.72]], "relaxed_positions_A": [[-10.54, 0.71, 7.53], [-7.94, 4.9, 7.53], [-7.16, 0.98, 7.28], [-9.76, 4.63, 7.28], [-10.4, 3.69, 8.85], [-7.8, 1.91, 8.85], [-7.17, 3.76, 8.9], [-9.77, 1.84, 8.9], [-10.41, 0.92, 10.53], [-7.81, 4.68, 10.53], [-7.19, 0.95, 10.5], [-9.79, 4.65, 10.5], [-10.4, 3.73, 12.12], [-7.8, 1.87, 12.12], [-7.18, 3.73, 12.12], [-9.78, 1.87, 12.12], [-10.4, 0.93, 13.74], [-7.8, 4.66, 13.74], [-7.18, 0.93, 13.74], [-9.78, 4.66, 13.74], [-10.4, 3.73, 15.35], [-7.8, 1.87, 15.35], [-7.18, 3.73, 15.35], [-9.78, 1.87, 15.35], [-10.4, 0.93, 16.97], [-7.8, 4.66, 16.97], [-7.18, 0.93, 16.97], [-9.78, 4.66, 16.97], [-10.4, 3.73, 18.59], [-7.8, 1.87, 18.59], [-7.18, 3.73, 18.59], [-9.78, 1.87, 18.59], [-10.4, 0.93, 20.2], [-7.8, 4.66, 20.2], [-7.18, 0.93, 20.2], [-9.78, 4.66, 20.2], [-10.4, 3.73, 21.82], [-7.8, 1.87, 21.82], [-7.18, 3.73, 21.82], [-9.78, 1.87, 21.82], [-10.42, 0.95, 23.43], [-7.8, 4.7, 23.39], [-7.17, 0.95, 23.44], [-9.77, 4.69, 23.41], [-10.45, 3.74, 24.99], [-7.79, 1.93, 25.03], [-7.12, 3.77, 24.99], [-9.76, 1.91, 25.01], [-10.37, 0.96, 26.62], [-7.8, 4.81, 26.45], [-7.18, 1.04, 26.68], [-9.75, 4.71, 26.54], [-10.04, 3.7, 28.16], [-7.68, 1.72, 28.48], [-7.54, 3.86, 28.18], [-9.66, 1.79, 28.25], [-5.34, 0.71, 7.53], [-2.74, 4.9, 7.53], [-1.96, 0.98, 7.28], [-4.56, 4.63, 7.28], [-5.2, 3.69, 8.85], [-2.6, 1.91, 8.85], [-1.97, 3.76, 8.9], [-4.57, 1.84, 8.9], [-5.21, 0.92, 10.53], [-2.61, 4.68, 10.53], [-1.98, 0.95, 10.5], [-4.58, 4.65, 10.5], [-5.2, 3.73, 12.12], [-2.6, 1.87, 12.12], [-1.97, 3.73, 12.12], [-4.57, 1.87, 12.12], [-5.2, 0.93, 13.74], [-2.6, 4.66, 13.74], [-1.97, 0.93, 13.74], [-4.57, 4.66, 13.74], [-5.2, 3.73, 15.35], [-2.6, 1.87, 15.35], [-1.97, 3.73, 15.35], [-4.57, 1.87, 15.35], [-5.2, 0.93, 16.97], [-2.6, 4.66, 16.97], [-1.97, 0.93, 16.97], [-4.57, 4.66, 16.97], [-5.2, 3.73, 18.59], [-2.6, 1.87, 18.59], [-1.97, 3.73, 18.59], [-4.57, 1.87, 18.59], [-5.2, 0.93, 20.2], [-2.6, 4.66, 20.2], [-1.97, 0.93, 20.2], [-4.57, 4.66, 20.2], [-5.2, 3.73, 21.82], [-2.6, 1.87, 21.82], [-1.97, 3.73, 21.82], [-4.57, 1.87, 21.82], [-5.19, 0.91, 23.41], [-2.58, 4.65, 23.45], [-1.98, 0.92, 23.42], [-4.56, 4.65, 23.43], [-5.14, 3.69, 25.03], [-2.58, 1.82, 25.06], [-1.99, 3.69, 25.07], [-4.56, 1.83, 25.02], [-5.2, 0.9, 26.63], [-2.6, 4.57, 26.74], [-1.98, 0.82, 26.65], [-4.61, 4.62, 26.7], [-5.17, 3.65, 28.26], [-2.69, 1.7, 28.26], [-1.87, 3.49, 28.18], [-4.62, 1.84, 28.18], [-0.14, 0.71, 7.53], [-13.14, 4.9, 7.53], [-12.36, 0.98, 7.28], [-14.96, 4.63, 7.28], [-0.0, 3.69, 8.85], [-13.0, 1.91, 8.85], [-12.37, 3.76, 8.9], [-14.97, 1.84, 8.9], [-0.01, 0.92, 10.53], [-13.01, 4.68, 10.53], [-12.39, 0.95, 10.5], [-14.99, 4.65, 10.5], [-15.6, 3.73, 12.12], [-13.0, 1.87, 12.12], [-12.38, 3.73, 12.12], [-14.98, 1.87, 12.12], [-15.6, 0.93, 13.74], [-13.0, 4.66, 13.74], [-12.38, 0.93, 13.74], [-14.98, 4.66, 13.74], [-15.6, 3.73, 15.35], [-13.0, 1.87, 15.35], [-12.38, 3.73, 15.35], [-14.98, 1.87, 15.35], [-15.6, 0.93, 16.97], [-13.0, 4.66, 16.97], [-12.38, 0.93, 16.97], [-14.98, 4.66, 16.97], [-15.6, 3.73, 18.59], [-13.0, 1.87, 18.59], [-12.38, 3.73, 18.59], [-14.98, 1.87, 18.59], [-15.6, 0.93, 20.2], [-13.0, 4.66, 20.2], [-12.38, 0.93, 20.2], [-14.98, 4.66, 20.2], [-15.6, 3.73, 21.82], [-13.0, 1.87, 21.82], [-12.38, 3.73, 21.82], [-14.98, 1.87, 21.82], [-0.01, 0.93, 23.43], [-13.03, 4.7, 23.4], [-12.39, 0.97, 23.46], [-15.0, 4.65, 23.45], [-0.01, 3.72, 25.08], [-13.05, 1.95, 25.06], [-12.41, 3.81, 25.05], [-15.01, 1.85, 25.05], [-0.02, 0.9, 26.7], [-13.02, 4.87, 26.59], [-12.31, 1.11, 26.68], [-14.95, 4.64, 26.7], [-15.52, 3.6, 28.3], [-12.88, 2.05, 28.34], [-12.09, 4.08, 28.18], [-14.77, 1.87, 28.1], [-7.96, 0.75, 40.65], [-7.97, 3.52, 40.65], [-6.02, 2.14, 40.74], [-6.03, 3.53, 38.61], [-6.03, 0.75, 38.61], [-7.98, 4.94, 38.71], [-8.01, 0.72, 36.58], [-8.01, 3.56, 36.58], [-6.06, 2.14, 36.59], [-6.07, 3.49, 34.53], [-6.1, 0.72, 34.55], [-8.05, 4.93, 34.48], [-8.18, 0.66, 32.38], [-8.04, 3.51, 32.52], [-6.2, 2.0, 32.48], [-6.0, 3.52, 30.65], [-6.22, 0.69, 30.34], [-7.81, 4.61, 29.68], [-4.06, 0.75, 40.65], [-4.06, 3.52, 40.65], [-2.11, 2.14, 40.74], [-2.13, 3.53, 38.61], [-2.13, 0.75, 38.61], [-4.08, 4.94, 38.71], [-4.1, 0.72, 36.58], [-4.1, 3.56, 36.58], [-2.16, 2.14, 36.59], [-2.15, 3.54, 34.57], [-2.17, 0.77, 34.51], [-4.13, 4.94, 34.53], [-4.2, 0.73, 32.5], [-4.09, 3.53, 32.57], [-2.17, 2.14, 32.44], [-2.21, 3.5, 30.44], [-2.18, 0.68, 30.53], [-4.12, 4.96, 30.48], [-0.16, 0.75, 40.65], [-0.16, 3.52, 40.65], [-13.82, 2.14, 40.74], [-13.83, 3.53, 38.61], [-13.83, 0.75, 38.61], [-0.18, 4.94, 38.71], [-0.2, 0.72, 36.58], [-0.2, 3.56, 36.58], [-13.86, 2.14, 36.59], [-13.85, 3.53, 34.53], [-13.83, 0.76, 34.54], [-0.2, 4.96, 34.54], [-0.17, 0.78, 32.53], [-0.24, 3.57, 32.54], [-13.81, 2.16, 32.47], [-13.92, 3.64, 30.55], [-13.8, 0.78, 30.45], [-0.22, 5.03, 30.49], [-11.87, 0.75, 40.65], [-11.87, 3.52, 40.65], [-9.92, 2.14, 40.74], [-9.93, 3.53, 38.61], [-9.93, 0.75, 38.61], [-11.88, 4.94, 38.71], [-11.91, 0.72, 36.58], [-11.91, 3.56, 36.58], [-9.96, 2.14, 36.59], [-9.97, 3.5, 34.51], [-9.96, 0.78, 34.51], [-11.88, 4.95, 34.5], [-11.87, 0.78, 32.47], [-11.89, 3.62, 32.47], [-9.98, 2.2, 32.05], [-9.91, 4.29, 30.67], [-10.92, 1.33, 29.96], [-12.03, 4.8, 29.71]], "largest_force_eV_per_A": 0.046}, "notes_on_the_results": {"warnings": ["The Fermi level has reached r²SCAN's own conduction band, whose carriers hold it back, so the barriers are less sure. The edges are read just behind the relaxed atoms."]}, "run_times": ["structure search with the learned potential PET-MAD and D3 (240 atoms): 620 s on 16 vCPUs (AMD EPYC).", "r²SCAN+rVV10 potentials and edges of a bulk crystal in our DFT code (4 atoms): 4 s on 16 vCPUs (AMD EPYC).", "HSE06 band edges of a bulk crystal in our DFT code (4 atoms): 13 s on 16 vCPUs (Intel Xeon).", "r²SCAN+rVV10 relaxation of a slab in our DFT code, 3 runs (72 to 240 atoms): 58 to 1,307 s each on 16 vCPUs (AMD EPYC).", "r²SCAN+rVV10 single point of a slab in our DFT code (240 atoms): 249 s on 60 vCPUs (AMD EPYC).", "r²SCAN+rVV10 single point of a slab in our DFT code, 2 runs (72 to 168 atoms): 33 to 258 s each on 16 vCPUs (AMD EPYC)."]}